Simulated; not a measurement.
{"film": "amorphous InGaZnO₄ of low density (4.75 g/cm³)", "defect": "an added O₂ molecule", "series": "O₂ molecules in amorphous InGaZnO₄ of low density (4.75 g/cm³), from site to site", "method": "Plane-wave PAW DFT in our DFT code, at the one k-point (¼, ¼, ¼) and at the film's own fixed lattice. r²SCAN found the structures, with the middle of a smooth cutoff at 330 eV in the searches and then at 540 eV. HSE06, DD-PBE0 and HISS are single points at those structures, at 510 eV. DD-PBE0 has 1/ε∞ = 0.337 of exact exchange, by the film's calculated ε∞, and HISS is a double range-separated hybrid. An even number of electrons was relaxed without spin, and then tested for a lower magnetic state in r²SCAN, but not in the hybrids. \"HSE06, relaxed\" is no single point, but has each structure converged again in HSE06. At each charge DFT relaxed starting structures about the site. Where a first round of those gave a form of the wanted sort, with an even number of electrons, a learned potential proposed more. The lowest form of that sort was taken, which needn't be the lowest in the cell. Where hops were searched, it then settled, step by step, into any lower minimum that it reaches with its charge kept, either over less than 0.2 eV or, if that minimum is no hop away, by a way no higher than its lowest hop. The film wasn't annealed about it. The two added O stay bonded: as a molecule at 0, a superoxide at −1 and a peroxide at −2. Unlike other even forms, the molecule was relaxed with spin, as a triplet, and has to keep at least 1.4 of its spin of 2 on its own atoms. Two separate added O may lie lower, and so may the charge −4, as two oxide ions. The first starts lay within about 3.5 Å of the chosen O, and were followed wherever they relaxed to. No dispersion correction was added, which would lower a molecule's energy in the film. Its turning and rattling are treated as harmonic vibrations, which is crude in a wide void. A hop moves the defect by over 1.5 Å, or changes which anions are bonded to each other. It keeps its charge all the way, and in r²SCAN has a barrier back of at least 0.15 eV. Ways on which the charge leaves for a band weren't aimed at, and don't count. A hop may only cross the void that it's in, and leaving that can take several times as much, so the lowest doesn't show how mobile it is. It starts beside its cell's widest void, so the barriers to leaving that are probably higher than those between narrower places. Only the triplet's moves to other voids were aimed at, and at most sites only to those in which the molecule has at least 1.6 of its spin. That shuts out narrow voids, and any where it shares its spin with the film's O. A way counts if it keeps 1.4 at every minimum, though it may have less at a saddle. Splitting, or bonding to the film's O as a singlet, may be easier. A hop's barrier is r²SCAN's highest saddle over the start, with no zero-point energy or correction for images. Where it has several, those within 0.1 eV of that one were tested too, and some lower ones, as where its prefactor is large. Its rate adds the waiting time over any of them that lengthens the wait by a quarter or more in some method. An untested one may still be the slowest. A rate is along that one way, and counts no time in any minimum but the start. A hop's end may fall further. A single hop may be undone, so these aren't the activation energies of diffusion. Climbing-image nudged elastic bands (NEBs) ran towards the likeliest neighbouring minima. A saddle was sought at each hump, and any that converged was relaxed down both sides, until saddles, or NEBs with no hump, joined the two ends, or a few rounds had run. The lowest hops found are given, with each sort of end in turn. Rates are from harmonic transition-state theory with quantum modes and no thermal expansion, times Skodje and Truhlar's tunnelling factor for a parabolic barrier. A prefactor is one saddle's rate divided by exp(−barrier/kT), so it includes the zero-point energy, which the barrier leaves out. Every method's rate has r²SCAN's prefactor, in which any other mode within 15 cm⁻¹ of zero counts as 15. The modes are the whole cell's, at the lower cutoff. Structures and charges are r²SCAN's. A way that was still unjoined after a few rounds of NEBs was dropped, unless those put it under every joined hop, in which case more were run. In, Ga and Zn count as bonded to O, F or N within 2.65, 2.35 and 2.5 Å, and to Cl within 0.35 more. Two anions are bonded within 2.1 Å, or 2.3 with Cl. A metal's count of O leaves out an added O₂. Its bond to O is broken or made if it passes that length by 0.15 Å on both sides.", "film's_making": "The film is modelled by 8 cubic, periodic and stoichiometric cells of 168 atoms, with no surface and no hydrogen of their own. A learned potential cooled each from a melt, at 10 K/ps from 1,900 to 700 K, in a swollen box that it then released, which left it less dense, with wider voids. r²SCAN relaxed the cells to zero pressure, though a cube keeps a shear stress of about 1 GPa, and aged them: it put a vacancy (neutral, and +2) or a proton at each O, or a hydride beside each metal atom, relaxed, undid that and relaxed again, and kept any form that was over 0.04 eV lower with no O–O or metal–metal bond. A wider search can still find lower ones. A sputtered or ALD film isn't made so, and its structure may differ.", "known_errors": "At 14 sites of seven such defects in two compositions, r²SCAN's search was repeated with about twice the starts and paths. Two, of F and Cl in an O's place, found lower starts and hadn't ended. Of the others' 14 lowest barriers, eight stayed within 0.05 eV, and six fell, by 3 to 23%, so a lower hop is often missed. Converged again in cells four times as large, in r²SCAN at the lower cutoff, 13 barriers moved by 0.06 eV (root mean square; 4% of their mean), and one of them by about 20%. Another, which moves 26 atoms, didn't converge there. At the same structures, 94 r²SCAN barriers, none of them O₂'s, differed in VASP by 0.05 eV (root mean square; 4% of their mean), and the oxide ion's by 9%. Against the RPA at the same structures, 131 barriers of F, Cl, N₂ and the oxide ion differed by 8% in r²SCAN, 4% in HSE06, 5% in DD-PBE0 and 14% in HISS (root mean squares, over their mean of 1.3 eV). These defects' prefactors weren't tested, and nor was the harmonic approximation.", "lab_check": "We know of no measured barrier or rate that is surely this defect's, so these values are unchecked.", "cell": {"atoms": "In24 Ga24 Zn24 O96", "side_Å": 13.84, "film's_density_g/cm³": 4.75}, "site": "cell 6, site 136, an O that was chosen beside its cell's widest void", "charges": [{"charge": "0", "start": {"it_is": "a triplet O₂ molecule", "bonds": ["O–O at 1.207 Å"], "its_anions": [{"atom": "O", "its_metals_(and_how_many_O_each_has)": "Zn at 2.47 Å (3 O)", "Bader_charge_e": -0.06, "spin": 0.92}, {"atom": "O", "its_metals_(and_how_many_O_each_has)": "none", "Bader_charge_e": 0.02, "spin": 1.0}]}, "other_charges'_lowest_forms,_with_electrons_at_the_conduction_edge": {"−1": {"away_Å": 0.4, "over_this_start,_with_that_move_but_no_barrier_eV": {"r²SCAN": -0.46, "HSE06": -0.72, "DD-PBE0": -1.32, "HISS": -1.07}}, "−2": {"away_Å": 2.1, "over_this_start,_with_that_move_but_no_barrier_eV": {"r²SCAN": -0.15, "HSE06": -0.38, "DD-PBE0": -1.58, "HISS": -1.09}}}, "search": "84 relaxations at neighbouring places, 18 NEBs and 8 saddles, some of which may be the same", "hops": "None with a converged saddle, and its charge and spin kept all the way, was found within about 3.5 eV, which doesn't show that there is none.", "notes": ["It also shifts to and from a neighbouring place, over less than 0.2 eV and with too low a barrier back to count as a hop.", "In r²SCAN, HSE06, DD-PBE0 and HISS, another charge's lowest form lies under this one, so it may sooner change its charge in a film that has free electrons. Doing so in place may take more."]}], "note_on_the_runs": "A run of rough relaxations has up to four, with the time of all and the steps of the longest.", "run_times": ["rough r²SCAN relaxations of a search, in our DFT code, 21 runs (170 atoms): 756 to 3,491 s each on 8 vCPUs (AMD EPYC, AMD EPYC 9755, Intel Xeon).", "rough r²SCAN bands, with their saddles and descents, in our DFT code, 18 runs (170 atoms): 367 to 9,882 s each on 8 vCPUs (AMD EPYC, AMD EPYC 9755, Intel Xeon)."]}